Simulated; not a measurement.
{"formula": "Ba3YPd2O9", "space_group": "P6_3/mmc", "property": "orbital make-up of the electronic states", "method": {"name": "r²SCAN, with Löwdin's projections of the states", "program": "our DFT code", "known_error": "In our tests on 61 crystals, our DFT code and VASP agreed within 0.05 eV on a centre and 1 point on a share nine times in ten, but another choice of orbitals often changes a share by 10 to 60% of itself, and typically moves a centre by 0.1 eV, or by 0.3 for an early metal's d and 0.7 for a metal's p."}, "notes": ["Our DFT code projects the states on free atoms' orbitals, made orthogonal by Löwdin's method, and our own script averages over energy, so counts and shares are approximate.", "A shell's centre is the mean energy of the middle 80% of its filled states, over all its element's atoms, and its marks are the means around their 10% and 90% points. Its count includes its share of the bonds, so a formally empty shell has one too.", "What a shell has below the lowest energy that is counted, as in the 2s bands of N, O and F, is left out, so its count can be short.", "Energies are from the Fermi level, and states are counted down to −12 eV, or −17 for Ba 5p. A shell may have gaps between its marks, so its centre is a mean and needn't be a level. Weight in a distant band can pull a mark far out, and the centre too.", "Densities of states are of both spins, and are converged to about 5%, except beside narrow peaks and in dips. Those at the Fermi level are averaged over about 0.1 eV, so beside a steep edge they take in its tail.", "The rest of the states lies in shells that aren't named, such as most elements' outer s, or in no orbital, as between the atoms. Most metals' empty p shells aren't projected on, so their neighbours' counts and shares take in part of that weight.", "The empty d shell of Ba is projected on for the shares, and not for the counts.", "The d shells of Ba and Y are wide enough to take in part of the neighbours' states, so their weight in the filled states and at the Fermi level can be too high.", "These states are calculated without spin–orbit coupling, which would split Ba 5p.", "The remaining notes are on the crystal's structure and ground state.", "Without a U, r²SCAN can turn an insulating oxide or halide with moments into a metal.", "r²SCAN can give a metal moments that are too large, or that the real one lacks, and can choose the wrong order."], "caution": "The crystal's structure or ground state is in some doubt; see the notes after the results.", "values": {"filled_shells": {"Ba 5p": {"electrons_per_atom": 5.9, "centre_eV": -11.0, "lower_mark_eV": -11.2, "upper_mark_eV": -10.4}, "Y 4d": {"electrons_per_atom": 1.4, "centre_eV": -2.7, "lower_mark_eV": -6.8, "upper_mark_eV": -1.1}, "Pd 4d": {"electrons_per_atom": 7.7, "centre_eV": -4.07, "lower_mark_eV": -5.7, "upper_mark_eV": -0.4}, "O 2p": {"electrons_per_atom": 5.0, "centre_eV": -2.13, "lower_mark_eV": -5.1, "upper_mark_eV": -0.5}}, "states_at_the_fermi_level_per_eV_per_atom": 0.47, "mean_states_per_eV_per_atom_in_ranges_from_the_fermi_level": {"−1.5 to 0 eV": 1.09, "−0.3 to 0 eV": 0.9, "0 to 0.3 eV": 0.22, "0 to 1.5 eV": 0.045}, "shares_at_the_fermi_level_percent": {"O 2p": 64, "Pd 4d": 29, "Ba 5d": 3, "the rest": 3}, "states_at_the_fermi_level_per_eV_per_atom_of_its_element": {"Ba 5d": 0.081, "Y 4d": 0.027, "Pd 4d": 1.03, "O 2p": 0.51}}, "structure": {"cell": {"a": 5.876, "c": 14.743}, "sites": [["Ba", "2b", 0, 0, 0.25], ["Ba", "4f", "1/3", "2/3", 0.0914], ["Y", "2a", 0, 0, 0], ["Pd", "4f", "1/3", "2/3", 0.6598], ["O", "6h", 0.5166, 0.0332, 0.25], ["O", "12k", 0.1747, 0.3494, 0.5859]], "relaxed_in": "r²SCAN", "starting_structure": "a guess, made by putting other elements into another crystal's structure, and relaxing or resizing it with learned potentials"}, "ground_state": {"method": "r²SCAN", "program": "our DFT code", "energy_above_hull_meV_per_atom": 1, "magnetic_order": "ferromagnetic", "kind_of_order_is_decided_in_this_method": false}, "notes_on_the_results": {"notes": ["Within 1.5 eV of the Fermi level the density of states, per eV and atom and averaged over about 0.1 eV, is highest (1.30) at −1.10 eV. It stays above half of that from −1.78 to −0.03 eV, which reaches beyond those 1.5 eV. Within 1.5 eV of the Fermi level it is lowest (0.000) at +1.25 eV.", "The remaining notes are on the crystal's structure and ground state.", "The magnetic order is undecided, since a rougher run with opposed spins, which are slight within the atomic spheres, ended near or below parallel spins and wasn't followed up.", "The Pd ions lie on a symmetry axis and, by a rough count from the net moment, may have their d level partly filled. Uniform strains that split it led to no clearly lower state, but no run started from a Jahn–Teller distortion that alternates from ion to ion. So r²SCAN could have missed a gap that needs such a distortion, or an order of the orbitals or charges.", "The ground state's Fermi level lies about 0.2 eV below a gap of about 2.0 eV, with 2 holes between them for every 30 atoms."]}, "run_times": {"this_property": ["Our DFT code, r²SCAN single point with density of states, 2 runs (30 atoms, 147 k-points, 845-point k-mesh for the density of states, spin-polarised): 85 s to 1.9 min each on 16 vCPUs (AMD EPYC).", "Of these, the runs added for the analysis of the shells (methods run: r²SCAN) used 23 vCPU-minutes.", "Of these, the runs added for the analysis of the Fermi level (methods run: r²SCAN) used 31 vCPU-minutes.", "A calculation may also rest on runs that weren't added for it."]}}